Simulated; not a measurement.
{"series": "P in place of Rh at the dislocations of Rh", "what_changes": "the dislocation", "about": "These values are gathered from the members' own records, and the series may have further members that aren't given here. A pair of members is compared in the methods that have both. The methods disagree on it if two put it in opposite orders, each by more than any stated margin, and it's otherwise too close to tell if one is within that margin. Signs are counted likewise. A percentage is null where the mean size is within the margin. Agreement between methods doesn't show that they're right.", "quantities": [{"quantity": "the binding energy at the best place found, in eV (positive for attraction)", "methods_and_checks": ["Plane-wave PAW DFT, on periodic arrays of dislocations 1 to 4 nm apart. PBEsol relaxed the structures, or RPBE those of Fe, Co and Ni, and the other methods are single points. This kind of calculation narrowly missed its check against measurements. r²SCAN gave 9 of 13 bindings within a factor of 1.5 (median error 18%), while H in Al, N in Fe, O in Ta and Ag in Al were 36 to 70% too weak. Differences between like cases had 13 of 16 signs right, but a median error of 53%, where 50% was allowed. That covers only the hosts Al, Fe, Ni, Cu, Ag, Ta and W."], "members": [{"member": "1/2⟨110⟩ edge dislocation", "PBEsol": 1.0}, {"member": "1/2⟨110⟩ 60° dislocation"}]}]}